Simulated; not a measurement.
{"series": "Adsorption of the hydrogen halides on 4H-SiC(0001), with one OH on each top Si atom", "what_changes": "the halogen", "about": "These values are gathered from the members' own records, and the series may have further members that aren't given here. A pair of members is compared in the methods that have both. The methods disagree on it if two put it in opposite orders, each by more than any stated margin, and it's otherwise too close to tell if one is within that margin. Signs are counted likewise. A percentage is null where the mean size is within the margin. Agreement between methods doesn't show that they're right.", "quantities": [{"quantity": "adsorption energy, in eV", "methods_and_checks": ["Plane-wave PAW DFT, with one adsorbate in a periodic slab's cell. A learned potential proposed the poses, r²SCAN+rVV10 relaxed the best, and the other functionals took its lowest structure, which they relaxed again on metals and left as it was elsewhere, so another form may be lower in them. Each value is for the lowest structure found in which the adsorbate stays whole, counted from the clean slab and the free adsorbate, and is negative for binding. A member that reacted in every start, or in effect in its lowest structure, is missing. Reactions weren't searched for and no barrier was calculated, so a member with no remark on a lower product may be only metastable too. Members can also differ in their cell, as each one's coverage shows, and unlike surfaces in their slab's thickness and in how fully they're ended."], "members": [{"member": "HF", "note": "1.0 per nm²; hydrogen-bonded; its class is unchecked against measurements", "r²SCAN+rVV10": -0.53, "rev-vdW-DF2": -0.48, "RPBE-D3": -0.36, "HSE06-D3": -0.47, "ωB97M-V": -0.43}, {"member": "HCl", "note": "1.0 per nm²; hydrogen-bonded; its class is unchecked against measurements", "r²SCAN+rVV10": -0.34, "rev-vdW-DF2": -0.29, "RPBE-D3": -0.29, "HSE06-D3": -0.33, "ωB97M-V": -0.29}, {"member": "HBr", "note": "1.0 per nm²; hydrogen-bonded; its class is unchecked against measurements", "r²SCAN+rVV10": -0.31, "rev-vdW-DF2": -0.27, "RPBE-D3": -0.28, "HSE06-D3": -0.32, "ωB97M-V": -0.27}], "agreement": {"margin": 0.05, "all methods": {"on_each_member's_sign": {"agree": 3, "disagree": 0}, "on_each_pair's_order": {"agree": 2, "disagree": 0, "too_close_to_tell": 1}}, "rev-vdW-DF2 against r²SCAN+rVV10": {"on_each_member's_sign": {"agree": 3, "disagree": 0}, "on_each_pair's_order": {"agree": 2, "disagree": 0, "too_close_to_tell": 1}, "mean_difference": 0.0467, "mean_absolute_difference_as_percent_of_the_mean_size": 11.9, "mean_absolute_difference_in_changes_between_members_as_percent_of_their_mean_size": 4.5}, "RPBE-D3 against r²SCAN+rVV10": {"on_each_member's_sign": {"agree": 3, "disagree": 0}, "on_each_pair's_order": {"agree": 2, "disagree": 0, "too_close_to_tell": 1}, "mean_difference": 0.0833, "mean_absolute_difference_as_percent_of_the_mean_size": 21.2, "mean_absolute_difference_in_changes_between_members_as_percent_of_their_mean_size": 63.6}, "HSE06-D3 against r²SCAN+rVV10": {"on_each_member's_sign": {"agree": 3, "disagree": 0}, "on_each_pair's_order": {"agree": 2, "disagree": 0, "too_close_to_tell": 1}, "mean_difference": 0.02, "mean_absolute_difference_as_percent_of_the_mean_size": 6.8, "mean_absolute_difference_in_changes_between_members_as_percent_of_their_mean_size": 31.8}, "ωB97M-V against r²SCAN+rVV10": {"on_each_member's_sign": {"agree": 3, "disagree": 0}, "on_each_pair's_order": {"agree": 2, "disagree": 0, "too_close_to_tell": 1}, "mean_difference": 0.0633, "mean_absolute_difference_as_percent_of_the_mean_size": 16.1, "mean_absolute_difference_in_changes_between_members_as_percent_of_their_mean_size": 27.3}}}]}